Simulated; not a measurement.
{"step": "Al(Me-amd)I* → Al(Me-amd)* + I*", "abbreviations": {"Me-amd": "N,N'-dimethylacetamidinate, C4H9N2"}, "face": "NiAl(110)", "method": "r²SCAN+rVV10 single points in two plane-wave PAW programs, our DFT code and VASP 6.6.1 (at 600 eV, mostly on its GW or hard potentials, with real-space projectors and from a rough start in RPBE), on a saddle and the minima on its two sides, as rev-vdW-DF2 made them from a learned potential's path. They share the slab of 64 atoms, the k-mesh and the smearing. Both values are without spin, so that they can be compared. rev-vdW-DF2 found no moment at the saddle, though r²SCAN may have a lower, magnetic state. The minima needn't be the lowest states of the reactants and products, and a star marks what is adsorbed. This tests the programs, and says nothing of the functional's own error.", "bonded": {"before": "Al to 2 Al and 1 Ni", "top": "Al to 2 Al and 2 Ni; I to 1 Al and 1 Ni", "after": "Al to 2 Al and 2 Ni; I to 2 Al and 2 Ni"}, "top_above_the_minimum_before_it_eV": {"our DFT code": 0.094, "VASP": 0.097, "difference": "0.003 eV, of values near zero"}, "top_above_the_minimum_after_it_eV": {"our DFT code": 0.122, "VASP": 0.12, "difference": "0.002 eV, 1.7% of their mean size"}, "run_times": ["r²SCAN+rVV10 single point on a slab in our DFT code, with a search for lower electronic states, 3 runs (81 atoms): 100 to 163 s each on 16 vCPUs (AMD EPYC)."]}